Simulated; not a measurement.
{"property": "binding of a point defect to a dislocation", "host": "Al", "host_structure": "fcc", "dislocation": "1/2⟨110⟩ edge dislocation", "burgers_vector": "1/2⟨110⟩, 2.84 Å long", "line": "⟨112⟩", "glide_plane": "{111}", "defect": "Rh in place of Al", "series": ["Substitutes for Al, and its vacancy, at the 1/2⟨110⟩ edge dislocation in Al, by defect", "Rh in place of Al at the dislocations of Al, by dislocation", "Substitutional Rh at the 1/2⟨110⟩ edge dislocation in fcc elements, by host"], "definition": "The defect's energy in the perfect crystal less that at its best place found at the core, each over the same cell without it, so that a positive value means attraction. The defect is defined by the atoms added and removed, and may take any shape.", "cell": "A periodic cell of 744 atoms, 9.8 Å long along the line, has two straight dislocations of opposite sign. Each lies 25 Å from the nearest other, and the cell was strained to cancel its mean normal stresses across the line, which leaves shear stresses of up to 0.4 GPa. Like dislocations repeat every 44 Å on a glide plane, which makes a split or spread core narrower than a lone one. One dislocation takes the defect.", "method": "Plane-wave PAW DFT in our DFT code, at 0 K, with no vibrations or spin–orbit coupling. Every run has a cutoff of 330 eV (the middle of its fade, and below the program's default for many elements) and Gaussian smearing of 0.25 eV. PBEsol relaxed the structures, at its own lattice. The values in r²SCAN and RPBE are single points on those, scaled to each one's own volume. Each supercell's energy follows our DFT code's search for lower electronic states, magnetic ones included. The reference is a perfect supercell of 288 atoms with the same length along the line. Forces are under 0.02 eV/Å, with the atoms over 11 Å across the line from the defect held, on a 1×1×2 k-mesh that is shifted by a quarter step. Half-shifted meshes of 2×2×7 and 3×3×7 in the two cells, run from the same moments with no new search, change PBEsol's binding by -0.05 eV, which is added to each method's value. They also decide between places within 0.08 eV.", "search": "At the core the learned potential PET-MAD made 45 relaxations, from unlike sites and from random leaps. DFT relaxed 5 structures: the lowest of those and some sites picked for their strain or bonding. The perfect crystal was searched likewise, with 1 in DFT.", "known_errors": "This kind of calculation narrowly missed its check against measurements. r²SCAN gave 9 of 13 bindings within a factor of 1.5 (median error 18%), while H in Al, N in Fe, O in Ta and Ag in Al were 36 to 70% too weak. Differences between like cases had 13 of 16 signs right, but a median error of 53%, where 50% was allowed. That covers only the hosts Al, Fe, Ni, Cu, Ag, Ta and W. In a test with embedded-atom potentials, this cell bound a vacancy 16% more strongly in Al and 26% more strongly in Cu than a cell over twice as wide. In 5 DFT repeats, a line at least half as long again changed the binding by 0.015 eV (3%) on average. In 11 random cases, a search twice as wide and from another seed changed none by over 0.03 eV (3%). On nine bindings in Al, Cu, Mo and W, eight of them in smaller cells, r²SCAN in VASP differed by 0.012 eV (2%) on average, and by at most 0.035 eV (9%). On 27 in Al, Nb and Ta it differed by 0.029 eV (4%) on average, and most for Fe, whose moments differed too: by 0.12 eV (14%) in Ta, and by 0.23 eV in Nb, where our DFT code found no binding. In 58 tests of r²SCAN, PBEsol and RPBE on small cells, these settings gave forces within 0.5% of those at 600 eV with the default cores.", "binding_energy_eV": {"PBEsol": 0.25, "r²SCAN": 0.24, "RPBE": 0.23}, "agreement": "All find attraction. They span 0.02 eV, or 8% of their mean size.", "by_place": {"about": "PBEsol's binding at each unlike place that it relaxed, on the relaxations' mesh, plus the finer meshes' change of the best place's binding. So the other rows can be 0.1 eV off.", "columns": ["x from the core's middle (Å)", "y", "the clean site's volume (% over the crystal's)", "nearest atoms", "binding (eV)"], "rows": [[-3.4, -1.1, -2.0, "11 Al at 2.60–2.84 Å", 0.25], [4.6, -1.1, -1.9, "11 Al at 2.60–2.83 Å", 0.24], [3.3, -3.4, -2.4, "12 Al at 2.66–2.91 Å", 0.06], [3.4, -12.7, 0.0, "12 Al at 2.75–2.79 Å", 0.01, "between the dislocations"], [-3.2, 1.4, 8.0, "10 Al at 2.55–2.89 Å", -0.24]]}, "structures_in_PBEsol": {"about": "Of the main states. Atoms are given in Å from the guest, with z along the line, and at the core y normal to {111}. The crystal's nearest neighbours are 2.84 Å apart. A Löwdin charge depends on its basis, and suits only a comparison of the two places.", "clean_core": {"atoms_unlike_the_crystal's_by_common_neighbour_analysis_in_4.92_ang_of_line": {"hcp": 7, "other": 8}}, "at_the_core": {"ang_from_the_core's_middle": 3.6, "side": "the extra half-plane's (compressed)", "clean_site's_Voronoi_volume_percent_over_the_crystal's": -2.0, "nearest_atoms": "11 Al at 2.60–2.84 Å", "ang_off_its_site": 0.15, "host_atoms_that_moved_over_0.3_bonds": 0, "Lowdin_charge_e": 0.29, "moment_added_to_the_cell_muB": 0.0, "atoms": ["Rh 0.00 0.00 0.00", "Al 2.59 0.19 -0.10", "Al -2.59 0.32 0.08", "Al 1.30 0.18 2.29", "Al -1.43 -2.10 -0.74", "Al 1.27 -2.20 -0.77", "Al -1.28 0.24 -2.33", "Al -0.62 2.40 1.07", "Al -0.07 -2.17 1.66", "Al 0.85 2.37 -1.23", "Al -1.33 0.14 2.48", "Al 1.32 0.05 -2.51", "Al -2.25 2.65 -1.46", "Al 2.66 -2.26 1.68", "Al 2.62 2.54 1.31", "Al -2.84 -2.10 1.74", "Al -0.09 -2.23 -3.26"]}, "in_the_perfect_crystal": {"nearest_atoms": "12 Al at 2.77 Å", "ang_off_its_site": 0.0, "host_atoms_that_moved_over_0.3_bonds": 0, "Lowdin_charge_e": 0.32, "moment_added_to_the_cell_muB": 0.0, "atoms": ["Rh 0.00 0.00 0.00", "Al 2.77 0.00 0.00", "Al 0.00 -2.26 1.60", "Al -2.77 0.00 0.00", "Al 0.00 2.26 -1.60", "Al -1.38 -2.26 -0.80", "Al 1.38 2.26 0.80", "Al 1.38 -2.26 -0.80", "Al -1.38 2.27 0.80", "Al 1.38 0.00 2.40", "Al -1.38 0.00 -2.40", "Al 1.38 0.00 -2.41", "Al -1.38 0.00 2.41", "Al 2.85 -2.33 1.64", "Al -2.85 2.33 -1.64", "Al 2.86 2.33 -1.65", "Al -2.86 -2.33 1.65", "Al 0.00 -2.32 -3.32", "Al 0.00 2.32 3.32"]}}, "run_times": ["PBEsol relaxation of the host alone in the dipole's cell, with a search for lower electronic states, in our DFT code (744 atoms): 41 s on one H100.", "a search of a defect's sites and shapes, with the learned potential PET-MAD, 2 runs (288 to 744 atoms): 137 to 280 s each on 16 vCPUs (AMD EPYC).", "PBEsol relaxation of the defect in the dipole's cell, with a search for lower electronic states, in our DFT code, 5 runs (744 atoms): 47 to 53 s each on one H100.", "PBEsol single point of the host alone in the dipole's cell, on a finer mesh, in our DFT code (744 atoms): 31 s on one H100.", "PBEsol single point of the defect in the dipole's cell, on a finer mesh, in our DFT code, 2 runs (744 atoms): 34 s each on one H100.", "r²SCAN single point of the defect in the dipole's cell, with a search for lower electronic states, in our DFT code (744 atoms): 59 s on one H100.", "r²SCAN single point of the host alone in the dipole's cell, with a search for lower electronic states, in our DFT code (744 atoms): 47 s on one H100.", "RPBE single point of the defect in the dipole's cell, with a search for lower electronic states, in our DFT code (744 atoms): 38 s on one H100.", "RPBE single point of the host alone in the dipole's cell, with a search for lower electronic states, in our DFT code (744 atoms): 30 s on one H200.", "PBEsol relaxation of the host alone in the perfect supercell, with a search for lower electronic states, in our DFT code (288 atoms): 209 s on 8 vCPUs (AMD EPYC).", "PBEsol relaxation of the defect in the perfect supercell, with a search for lower electronic states, in our DFT code (288 atoms): 324 s on 8 vCPUs (AMD EPYC).", "PBEsol single point of the host alone in the perfect supercell, on a finer mesh, in our DFT code (288 atoms): 161 s on 32 vCPUs (AMD EPYC).", "PBEsol single point of the defect in the perfect supercell, on a finer mesh, in our DFT code (288 atoms): 616 s on 32 vCPUs (Intel Xeon).", "r²SCAN single point of the defect in the perfect supercell, with a search for lower electronic states, in our DFT code (288 atoms): 1,312 s on 8 vCPUs (Intel Xeon).", "r²SCAN single point of the host alone in the perfect supercell, with a search for lower electronic states, in our DFT code (288 atoms): 309 s on 8 vCPUs (AMD EPYC).", "RPBE single point of the defect in the perfect supercell, with a search for lower electronic states, in our DFT code (288 atoms): 1,152 s on 8 vCPUs (Intel Xeon).", "RPBE single point of the host alone in the perfect supercell, with a search for lower electronic states, in our DFT code (288 atoms): 231 s on 8 vCPUs (AMD EPYC)."]}